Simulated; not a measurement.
{"property": "ideal tensile strength", "host": "BN", "host_structure": "layered hexagonal", "load": "tension along [2 -1 -1 0]", "series": ["Ideal strengths of layered hexagonal BN", "The ideal strength of layered hexagonal crystals in tension along [2 -1 -1 0]"], "definition": "The crystal is stretched along [2 -1 -1 0], which is z, with its atoms and the other five stresses relaxed. The x axis is along [0 0 0 1]. The ideal strength is the first peak of the true stress against the engineering strain, along a path that keeps the cell's periodicity and the symmetry that the load leaves. It is an upper bound for a crystal with no defects, and real ones usually fail far below it.", "method": "r²SCAN+rVV10, rev-vdW-DF2 and optB88-vdW each relaxed the crystal and followed its own path, in VASP 6.6.1 (a patched build), in a cell of 4 atoms with 4,000 k-points and Gaussian smearing of 0.1 eV. All values are from plane waves to 600 eV and the PAW datasets B_GW and N_GW_new. Stresses were corrected for the basis's Pulay stress. An optimiser of ours relaxed whatever the load's symmetry leaves free, until what was left should change the stress by about 1% or 0.02 GPa, though a point, even the peak, can be some 6% high where the crystal is about to give way. The highest point was then nudged, within that symmetry, and relaxed again more tightly. A fall of under 2% or 0.03 GPa isn't counted as a peak. The peak is the highest calculated point, so its strain can be off by half a step, and its stress can be about 2% low. HSE06 is a single point at r²SCAN+rVV10's peak, on 243 k-points. Its stress is the slope of its energy along that path, with r²SCAN+rVV10's change to the finer mesh added, so it only estimates its own peak. It has no dispersion. The runs had no spin. r²SCAN+rVV10's path was tested near its highest stress, and further back if it was unstable there. The test took the phonons by finite displacements (Phonopy), at the 8 wavevectors of a supercell of 32 atoms with 64 k-points, and long waves in every direction from the elastic constants under that stress. It misses instabilities at other wavevectors, and any that has healed by that strain. Wavevectors are in the conventional cell's reciprocal vectors. Gaps are those on the k-mesh. There is no spin–orbit coupling, zero-point motion or temperature.", "known_errors": "On the cases calculated so far, the main method missed its check against published measurements, most of them taken from abstracts or at second hand: the limit in tension should be at least the strength of the best whiskers, nanowires and sheets, and was 2.4 times that at the median of 31 axes. But it was over 10% below in 5, mostly fcc metals along [1 1 0], whose measurements are themselves doubtful. Over all, the order was right in 84% of the pairs whose measurements differ by over 30%. In a sample of cases, a finer k-mesh with less smearing moved most peaks by under 1%, but several metals' by up to 7%. Where a curve pauses, the mesh can also decide whether that pause counts as the first peak, and so change the value severalfold. Single points in a second code, our DFT code, on the same structures gave most peak stresses within 2%, and all over 1 GPa within 6%. Where PBEsol's peak was estimated in the same way as HSE06's, as a test, it missed that functional's own by 1% at the median, but by over 10% in a few cases. ", "peak_stress_GPa": {"r2SCAN+rVV10": 116.8, "rev-vdW-DF2": 112.1, "optB88-vdW": 107.5, "HSE06": 124.4}, "agreement": "The methods span 16.9 GPa, or 15% of their mean size.", "strain_at_the_peak_percent": {"r2SCAN+rVV10": 37.5, "rev-vdW-DF2": 35.0, "optB88-vdW": 35.0}, "how_the_path_ends": {"r2SCAN+rVV10, rev-vdW-DF2 and optB88-vdW": "The stress passes through a smooth peak."}, "earlier_instability": "In r²SCAN+rVV10 the path becomes unstable at very roughly 22.8% strain and 108.9 GPa, which is 93% of its highest stress, by a long elastic wave that runs along about (0, -1, 0) in x, y and z and moves the atoms along (0, 0, -1). The tests place it only between 108.6 and 111.5 GPa. Beyond that the crystal would leave this path. It may fail there, or turn into a less symmetric form that carries more, which wasn't followed.", "peak_stress_over_modulus_under_this_load_r2SCAN+rVV10": 0.132, "unstrained_crystal": {"space_group": "P6_3/mmc (194)", "conventional_cell_to_which_the_indices_refer": {"r2SCAN+rVV10": {"a_ang": 2.499, "c_ang": 6.526, "gamma": 120.0}, "rev-vdW-DF2": {"a_ang": 2.511, "c_ang": 6.542, "gamma": 120.0}, "optB88-vdW": {"a_ang": 2.511, "c_ang": 6.591, "gamma": 120.0}}, "modulus_under_this_load_from_the_elastic_constants_r2SCAN+rVV10_GPa": 884, "the_same_from_a_parabola_through_the_path's_first_three_points_r2SCAN+rVV10_GPa": 885, "structure_r2SCAN+rVV10": {"cell_ang": [[0.0, 0.0, 2.499], [0.0, -2.164, -1.25], [6.526, 0.0, 0.0]], "atoms_ang": ["B 1.632 -1.443 0.000", "B 4.895 -0.721 1.250", "N 4.895 -1.443 0.000", "N 1.632 -0.721 1.250"]}}, "path_r2SCAN+rVV10": {"columns": ["strain_percent", "stress_GPa", "energy_meV_per_atom", "volume_change_percent", "strain_along_x_percent", "strain_along_y_percent", "the_B–N_bond_that_stretches_most_ang", "space_between_layers_ang", "gap_eV"], "rows": ["0.0 | 0.0 | 0.0 | 0.0 | 0.0 | 0.0 | 1.443 | 3.263 | 4.77", "1.0 | 8.63 | 2.4 | 0.8 | 0.0 | -0.2 | 1.451 | 3.262 | 4.73", "2.5 | 20.8 | 14.5 | 1.9 | 0.0 | -0.5 | 1.464 | 3.261 | 4.65", "5.0 | 39.1 | 55.6 | 3.6 | -0.4 | -1.0 | 1.487 | 3.25 | 4.52", "7.5 | 54.8 | 119.7 | 6.0 | 0.1 | -1.5 | 1.511 | 3.265 | 4.38", "10.0 | 68.3 | 203.3 | 7.8 | -0.1 | -1.9 | 1.537 | 3.26 | 4.25", "12.5 | 80.0 | 303.0 | 9.2 | -0.7 | -2.3 | 1.562 | 3.24 | 4.08", "15.0 | 89.7 | 415.9 | 10.3 | -1.5 | -2.6 | 1.589 | 3.215 | 3.93", "17.5 | 98.1 | 539.0 | 10.9 | -2.7 | -3.0 | 1.617 | 3.174 | 3.82", "18.8 | 100.4 | 603.8 | 12.5 | -2.3 | -3.1 | 1.631 | 3.188 | 3.57", "20.0 | 103.6 | 669.9 | 12.7 | -2.9 | -3.2 | 1.645 | 3.168 | 3.7", "22.5 | 108.6 | 806.2 | 13.5 | -4.0 | -3.5 | 1.674 | 3.131 | 3.29", "25.0 | 111.5 | 946.0 | 14.7 | -4.7 | -3.7 | 1.704 | 3.11 | 2.8", "27.5 | 113.8 | 1087.6 | 15.3 | -5.9 | -3.9 | 1.733 | 3.071 | 2.4", "30.0 | 115.1 | 1229.3 | 16.0 | -7.0 | -4.1 | 1.763 | 3.035 | 2.08", "32.5 | 116.2 | 1370.0 | 15.9 | -8.6 | -4.2 | 1.793 | 2.981 | 1.8", "35.0 | 116.6 | 1508.8 | 15.3 | -10.7 | -4.4 | 1.822 | 2.915 | 1.53", "37.5 | 116.8 | 1644.3 | 14.4 | -12.8 | -4.5 | 1.851 | 2.845 | 1.26", "40.0 | 116.0 | 1775.9 | 13.3 | -15.0 | -4.8 | 1.88 | 2.774 | 1.04"]}, "tests_of_stability_r2SCAN+rVV10": {"columns": ["strain_percent", "lowest_phonon", "stiffness_of_the_softest_long_wave_GPa"], "rows": ["18.8 | 1.63 THz at Γ | 5.9", "22.5 | 2.16 THz at Γ | 9.4", "25.0 | 2.22 THz at Γ | -80.6", "27.5 | 5.46i THz at q = (0, 0.5, 0) | -635.2"]}, "path_rev-vdW-DF2_strain_percent_and_stress_GPa": "0.0 -0.01; 1.0 8.14; 2.5 19.6; 5.0 37.0; 7.5 52.3; 10.0 64.8; 12.5 75.4; 15.0 85.3; 17.5 93.5; 20.0 98.6; 22.5 103.3; 25.0 106.5; 27.5 108.9; 30.0 110.3; 31.2 111.2; 32.5 111.1; 35.0 112.1; 37.5 111.8", "path_optB88-vdW_strain_percent_and_stress_GPa": "0.0 -0.02; 1.0 8.12; 2.5 19.5; 5.0 37.0; 7.5 52.0; 10.0 64.6; 12.5 75.4; 15.0 84.3; 17.5 91.5; 20.0 97.0; 22.5 101.1; 25.0 104.1; 27.5 106.3; 30.0 107.3; 32.5 107.3; 35.0 107.5; 37.5 106.9; 40.0 106.5; 42.5 105.2", "at_the_highest_stress_r2SCAN+rVV10": {"space_group": "Cmcm (63)", "stresses_xx_yy_zz_yz_xz_xy_GPa_tension_positive": [0.02, 0.22, 116.8, 0.0, 0.0, 0.0], "bonds_in_the_cell_with_their_lengths_unstrained_and_here_ang": ["4 B–N: 1.44 to 1.85", "2 B–N: 1.44 to 1.38"], "structure": {"cell_ang": [[0.0, 0.0, 3.436], [0.0, -2.066, -1.718], [5.689, 0.0, 0.0]], "atoms_ang": ["B 1.422 -1.710 0.000", "B 4.267 -0.356 1.718", "N 4.267 -1.045 0.000", "N 1.422 -1.021 1.718"]}}, "gaps_there_on_HSE06's_mesh_eV": {"HSE06": 2.29, "r2SCAN+rVV10": 1.42}, "run_times": ["r²SCAN+rVV10 relaxation of the crystal, in VASP (4 atoms): 187 s on 16 vCPUs (AMD EPYC).", "r²SCAN+rVV10 relaxations along the path, in VASP, 2 runs (4 atoms): 895 to 1,252 s each on 16 vCPUs (AMD EPYC, Intel Xeon).", "HSE06 single point at the peak, in VASP (4 atoms): 189 s on 32 vCPUs (AMD EPYC).", "r²SCAN+rVV10 single point at the peak, in VASP (4 atoms): 20 s on 16 vCPUs (AMD EPYC).", "r²SCAN+rVV10 phonons and stiffness of the unstrained crystal, in VASP (32 atoms): 590 s on 32 vCPUs (AMD EPYC).", "r²SCAN+rVV10 phonons and stiffness of the strained crystal, in VASP, 4 runs (32 atoms): 1,122 to 1,321 s each on 32 vCPUs (AMD EPYC, Intel Xeon).", "rev-vdW-DF2 relaxation of the crystal, in VASP (4 atoms): 55 s on 16 vCPUs (Intel Xeon).", "rev-vdW-DF2 relaxations along the path, in VASP, 2 runs (4 atoms): 134 to 1,347 s each on 16 vCPUs (AMD EPYC).", "optB88-vdW relaxation of the crystal, in VASP (4 atoms): 56 s on 16 vCPUs (AMD EPYC).", "optB88-vdW relaxations along the path, in VASP (4 atoms): 999 s on 16 vCPUs (AMD EPYC)."]}